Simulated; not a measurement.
{"formula": "AgGaS2", "space_group": "Pna2_1", "property": "orbital make-up of the electronic states", "method": {"name": "r²SCAN, with Löwdin's projections of the states", "program": "our DFT code", "known_error": "In our tests on 61 crystals, our DFT code and VASP agreed within 0.05 eV on a centre and 1 point on a share nine times in ten, but another choice of orbitals often changes a share by 10 to 60% of itself, and typically moves a centre by 0.1 eV, or by 0.3 for an early metal's d and 0.7 for a metal's p."}, "notes": ["Our DFT code projects the states on free atoms' orbitals, made orthogonal by Löwdin's method, and our own script averages over energy, so counts and shares are approximate.", "A shell's centre is the mean energy of the middle 80% of its filled states, over all its element's atoms, and its marks are the means around their 10% and 90% points. Its count includes its share of the bonds, so a formally empty shell has one too.", "Energies are from the valence-band top, and states are counted down to −12 eV, or −17 for Ga 4s, Ga 4p and S 3p. A shell may have gaps between its marks, so its centre is a mean and needn't be a level. Weight in a distant band can pull a mark far out, and the centre too.", "The shares of the highest filled and the lowest empty state are means over any states that are degenerate with them. Those within 0.3 eV can differ, since a flatter band nearby can outweigh that state.", "The remaining notes are on the crystal's structure and ground state.", "r²SCAN puts Cu's and Ag's filled d levels too high, so such a compound's gap is typically 0.6 to 1.1 eV too narrow, and can close."], "caution": "Some of these results are doubtful; see the notes after them.", "values": {"filled_shells": {"Ag 4d": {"electrons_per_atom": 9.8, "centre_eV": -2.78, "lower_mark_eV": -4.1, "upper_mark_eV": -1.0}, "Ga 4s": {"electrons_per_atom": 1.0, "centre_eV": -8.02, "lower_mark_eV": -13.7, "upper_mark_eV": -4.3}, "Ga 4p": {"electrons_per_atom": 1.7, "centre_eV": null, "lower_mark_eV": null, "upper_mark_eV": -1.8}, "S 3p": {"electrons_per_atom": 4.7, "centre_eV": -3.01, "lower_mark_eV": -5.7, "upper_mark_eV": -0.6}}, "shares_within_0.3_eV_of_the_valence_band_top_percent": {"S 3p": 65, "Ag 4d": 30, "Ga 4p": 2, "the rest": 3}, "shares_within_0.3_eV_of_the_conduction_band_bottom_percent": {"Ga 4s": 27, "S 3p": 12, "Ag 4d": 1, "the rest": 60}, "shares_of_the_highest_filled_state_percent": {"S 3p": 69, "Ag 4d": 28, "the rest": 3}, "shares_of_the_lowest_empty_state_percent": {"Ga 4s": 28, "S 3p": 5, "the rest": 67}}, "structure": {"cell": {"a": 6.631, "b": 8.043, "c": 6.478}, "sites": [["Ag", "4a", 0.0856, 0.1263, 0], ["Ga", "4a", 0.0689, 0.6261, 0.008], ["S", "4a", 0.0589, 0.6083, 0.6545], ["S", "4a", 0.1001, 0.1404, 0.6097]], "relaxed_in": "r²SCAN", "starting_structure": "a guess, made by putting other elements into another crystal's structure, and relaxing or resizing it with learned potentials"}, "ground_state": {"method": "r²SCAN", "program": "our DFT code", "energy_above_hull_meV_per_atom": 0, "magnetic_order": "none"}, "notes_on_the_results": {"notes": ["Part of Ga 4p lies far down, among the s bands, which pull its lower mark down to −13.1 eV, and can pull its centre too, which comes out at −6.41 eV, so neither is given as a value.", "The rest of the states lies in shells that aren't named, such as most elements' outer s, or in no orbital, as between the atoms. At the conduction-band bottom it is so large that the named shells are a poor description. Most metals' empty p shells aren't projected on, so their neighbours' counts and shares take in part of that weight."]}, "run_times": {"this_property": ["Our DFT code, r²SCAN single point with density of states (16 atoms, 48 k-points, 567-point k-mesh for the density of states): 37 s on 16 vCPUs (AMD EPYC)."]}}